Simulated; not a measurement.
{"formula": "La2CBr2", "space_group": "R-3m", "property": "band gap", "method": {"name": "HSE06, without phonons or spin–orbit coupling, but for the values that name the coupling", "program": "dft", "known_error": "In our tests on 150 semiconductors to which it gave 1 to 4 eV, HSE06 missed the measured gap by 0.3 eV on average, and was up to about 1 eV too narrow in ionic ones."}, "notes": ["Coordinates of k are in the reciprocal axes of the conventional cell."], "structure": {"cell": {"a": 4.031, "c": 29.988}, "sites": [["La", "6c", 0, 0, 0.382], ["C", "3a", 0, 0, 0], ["Br", "6c", 0, 0, 0.2184]], "relaxed_in": "r²SCAN+rVV10", "starting_structure": "a guess, made by putting other elements into a structure that a learned potential had relaxed, and scaling its cell"}, "values": {"band_gap_eV": 1.08, "gap_type": "direct", "valence_top_at": "zone-boundary point k = (0, 0.5, 1)", "conduction_bottom_at": "zone-boundary point k = (0, 0.5, 1)", "least_direct_gap_eV": 1.08, "band_gap_with_spin_orbit_eV": 1.07}, "ground_state": {"method": "r²SCAN+rVV10", "program": "dft", "energy_above_hull_meV_per_atom": 155, "band_gap_eV": 0.61, "magnetic_order": "none"}, "notes_on_the_results": {"notes": ["The conduction bands are as low at the zone-boundary point k = (0.5, 0, 0.5), to within 0.01 eV.", "The gap with spin–orbit coupling is HSE06's, less the 0.01 eV that the coupling takes from the gap in r²SCAN on this structure."]}, "run_times": {"this_property": ["HSE06 single point with band energies (5 atoms, 121 k-points, bands at 2 k-points): 10 s on 16 vCPUs (AMD EPYC).", "r²SCAN single point, 2 runs (5 atoms): 6 s (100 k-points) and 8 s (338 k-points) on 4 vCPUs (Intel Xeon).", "r²SCAN single point with band energies, 2 runs (5 atoms, 200 k-points): 7 s (bands at 15 k-points) and 13 s (bands at 106 k-points) on 4 vCPUs (Intel Xeon).", "r²SCAN+SOC single point with band energies (5 atoms, 121 k-points, with a search for the band edges over many further k-points): 19 s on 16 vCPUs (Intel Xeon).", "Together these used 10 vCPU-minutes.", "Of these, the runs added for a study of the band edges with spin–orbit coupling (methods run: r²SCAN, r²SCAN+SOC) used 7.3 vCPU-minutes.", "A calculation may also rest on runs that weren't added for it."]}}